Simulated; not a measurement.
{"formula": "CuAl5Se8", "space_group": "P-42m", "property": "lattice thermal conductivity", "of": {"temperature_K": 300}, "method": {"name": "the phonons' Boltzmann equation with three-phonon, four-phonon and isotope scattering, and wave-like tunnelling between branches, on forces from r²SCAN", "program": "The DFT code, phono3py 4.13 and FourPhonon 1.3, with our own scripts for the force constants", "known_error": "In our test of r²SCAN near 300 K on 44 crystals that are bonded in three dimensions, it lay typically 13% above single crystals' measured values and 50% above polycrystals', and one in ten was off by a factor of 2."}, "notes": ["The crystal is taken as perfectly ordered, and any mixing of its elements on one kind of site, as in a solid solution, would usually lower the conductivity, and greatly if their masses differ widely.", "The conductivity is a mean over directions, for the perfect lattice as it is at 0 K, whether or not that survives to this temperature.", "The force constants were fitted to the forces in 100 randomly displaced supercells, with Born charges found by perturbation theory with r²SCAN.", "The strongest bonds set the cubic forces' share, which says little of a loosely held atom.", "The carriers' medians are weighted by the heat that each mode carries, and that of the free path needn't be the product of the other two. These medians follow whichever modes still carry the heat, so more scattering can raise them.", "Branches are counted from the lowest at each wavevector.", "The phonons' mesh has 605 wavevectors, and a listed mode's share of the heat is that of all its equivalent wavevectors together. The modes nearest Γ also stand for the longer waves that the mesh misses, so their shares, and those of the lowest frequencies, depend on the mesh.", "Tunnelling between branches is in the conductivity, and is left out of the shares of the heat and of the medians.", "An element's sites are numbered in the order in which the structure lists them.", "Wavevectors q are in the reciprocal axes of the conventional cell.", "The remaining notes are on the crystal's structure and ground state.", "r²SCAN puts Cu's and Ag's filled d levels too high, so such a compound's gap is typically 0.6 to 1.1 eV too narrow, and can close."], "caution": "The crystal's structure or ground state is in some doubt; see the notes after the results.", "structure": {"cell": {"a": 5.46, "c": 11.188}, "sites": [["Cu", "1a", 0, 0, 0], ["Al", "1b", 0.5, 0.5, 0.5], ["Al", "4m", 0, 0.5, 0.2462], ["Se", "4n", 0.2391, 0.2391, 0.3827], ["Se", "4n", 0.2575, 0.2575, 0.8759]], "relaxed_in": "r²SCAN", "starting_structure": "a guess, made by putting other elements into another crystal's structure, and relaxing or resizing it with learned potentials"}, "values": {"conductivity_W_per_m_K": 6.0, "conductivity_by_axis_W_per_m_K": {"a": 7.0, "b": 7.0, "c": 4.1}, "isotopically_pure_conductivity_W_per_m_K": 6.2, "conductivity_in_100_nm_grains_W_per_m_K": 3.1, "conductivity_by_axis_within_one_100_nm_grain_W_per_m_K": {"a": 3.8, "b": 3.8, "c": 1.7}, "frequency_below_which_heat_is_carried_in_100_nm_grains_cm-1": {"50%": 53, "90%": 119}, "percent_of_heat_by_the_lowest_three_branches_in_100_nm_grains": 55, "lattice_thermal_diffusivity_mm2_per_s": 3.8, "isochoric_heat_capacity_MJ_per_m3_K": 1.57, "heat_carriers": {"median_free_path_nm": 100, "median_speed_km_per_s": 2.2, "median_lifetime_ps": 43, "percent_of_heat_capacity_that_carries_half_the_heat": 0.77}, "frequency_below_which_heat_is_carried_cm-1": {"50%": 36, "90%": 99}, "percent_of_heat_by_frequency_cm-1": {"0 to 20": 15, "20 to 40": 38, "40 to 60": 24, "60 to 80": 6, "80 to 100": 7, "100 to 120": 5, "120 to 140": 1, "over 140": 4}, "percent_of_heat_by_branch": {"1": 32, "2": 24, "3": 19, "4": 4, "5": 2, "6": 2, "7 to 42": 18}, "modes_that_carry_the_most_heat": [{"branch": 3, "at": "q = (1/11, 0, 0)", "equivalent_wavevectors": 4, "frequency_cm-1": 23, "speed_km_per_s": 4.0, "lifetime_ps": 120, "percent_of_heat": 4.7}, {"branch": 1, "at": "q = (1/11, 0, 1/5)", "equivalent_wavevectors": 8, "frequency_cm-1": 17, "speed_km_per_s": 2.0, "lifetime_ps": 200, "percent_of_heat": 3.8}, {"branch": 1, "at": "q = (1/11, 0, 0)", "equivalent_wavevectors": 4, "frequency_cm-1": 15, "speed_km_per_s": 2.8, "lifetime_ps": 170, "percent_of_heat": 3.3}, {"branch": 3, "at": "q = (1/11, 0, 1/5)", "equivalent_wavevectors": 8, "frequency_cm-1": 35, "speed_km_per_s": 3.9, "lifetime_ps": 48, "percent_of_heat": 3.2}, {"branch": 2, "at": "q = (1/11, 0, 0)", "equivalent_wavevectors": 4, "frequency_cm-1": 18, "speed_km_per_s": 3.1, "lifetime_ps": 130, "percent_of_heat": 3.1}, {"branch": 2, "at": "q = (1/11, 0, 1/5)", "equivalent_wavevectors": 8, "frequency_cm-1": 25, "speed_km_per_s": 3.0, "lifetime_ps": 69, "percent_of_heat": 2.7}, {"branch": 1, "at": "q = (2/11, 1/11, 1/5)", "equivalent_wavevectors": 16, "frequency_cm-1": 30, "speed_km_per_s": 2.3, "lifetime_ps": 61, "percent_of_heat": 2.2}, {"branch": 1, "at": "q = (1/11, 1/11, 1/5)", "equivalent_wavevectors": 8, "frequency_cm-1": 21, "speed_km_per_s": 2.2, "lifetime_ps": 120, "percent_of_heat": 2.1}], "heat_capacity_weighted_anharmonic_linewidth_percent_of_frequency": 1.1, "cubic_forces_at_classical_thermal_displacements_percent_of_harmonic": 18, "four_phonon_percent_of_heat_carrying_phonons_scattering": 10, "tunnelling_percent_of_conductivity": 2}, "ground_state": {"method": "r²SCAN", "program": "dft", "energy_above_hull_meV_per_atom": 8, "magnetic_order": "none"}, "notes_on_the_results": {"notes": ["The conductivity would be 11% higher without four-phonon scattering, and unchanged in the relaxation-time approximation.", "Our own correction for the longest sound waves, which phono3py's mesh samples poorly, gives 14% of the conductivity.", "The grains' walls are taken to scatter every phonon. The conductivity in grains includes 0.13 W/(m K) of tunnelling, which was calculated again with the walls' scattering added to the modes' widths. The values by axis within one grain include tunnelling.", "By the fitted force constants, the lowest optical mode at Γ is 61 cm⁻¹, moving the atoms mostly perpendicular to c, with 65% of its kinetic energy on Se (51% on Se2 and 14% on Se1) and 26% on Cu; and the lowest mode of the waves that double the cell, at Z, is 34 cm⁻¹, moving the atoms mostly perpendicular to c, with 76% of its kinetic energy on Se (50% on Se1 and 26% on Se2) and 18% on Al (13% on Al2). Under 40 cm⁻¹ the fit can be off by tens of cm⁻¹, and can hide a weak instability. A mode can be low because its atoms are heavy, so these shares needn't show which atom is held most loosely.", "A separate calculation of its harmonic spectrum, by frozen waves, found no imaginary mode at its own wavevectors.", "The remaining notes are on the crystal's structure and ground state.", "The crystal lies 8 meV per atom above another structure of this formula, one built by analogy with a form of CuIn₅Te₈, in space group C2."]}, "run_times": {"this_property": ["Drawing of randomly displaced supercells: 2 s on 4 vCPUs (AMD EPYC).", "r²SCAN single point, 102 runs: from 7 s (42 atoms, 12 k-points) to 53 s (70 atoms, 2×2×2 k-mesh) on 16 vCPUs, summing to 37 min.", "r²SCAN single point, 2 runs (42 atoms, 6 k-points): 44 to 48 s each on 4 vCPUs (Intel Xeon).", "r²SCAN DFPT permittivity and Born charges with their ground state (14 atoms, 75 k-points, further k-points of its own for the field's response): 17 s on 16 vCPUs (AMD EPYC).", "phono3py and FourPhonon, phonon Boltzmann transport with three-phonon scattering and randomly sampled four-phonon processes, after a fit of force constants to given forces (14 atoms, 605 three-phonon q-points): 3.7 min on 16 vCPUs (Intel Xeon).", "Together these used 11 vCPU-hours."]}}